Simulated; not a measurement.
{"formula": "LiGaP2Se6", "space_group": "P-31c", "property": "band gap", "method": {"name": "HSE06, without phonons or spin–orbit coupling, but for the values that name the coupling", "program": "dft", "known_error": "In our tests on 150 semiconductors to which it gave 1 to 4 eV, HSE06 missed the measured gap by 0.3 eV on average, and was up to about 1 eV too narrow in ionic ones."}, "notes": ["HSE06's band edges were sought on its k-mesh, at points where the ground state's bands lie at or near their edges, and where its own levels pointed to a narrower gap. So a place that symmetry doesn't fix is usually taken from those bands, and is only rough.", "Coordinates of k are in the reciprocal axes of the conventional cell."], "values": {"band_gap_eV": 1.82, "gap_type": "indirect", "valence_top_at": "near k = (0.67, −0.33, 0.22)", "conduction_bottom_at": "Γ", "least_direct_gap_eV": 2.0, "least_direct_gap_at": "Γ", "band_gap_with_spin_orbit_eV": 1.8}, "structure": {"cell": {"a": 6.303, "c": 13.377}, "sites": [["Li", "2c", "1/3", "2/3", 0.25], ["Ga", "2a", 0, 0, 0.25], ["P", "4f", "1/3", "2/3", 0.6672], ["Se", "12i", 0.0068, 0.3221, 0.6239]], "relaxed_in": "r²SCAN+rVV10", "starting_structure": "a guess, made by putting other elements into another crystal's structure, and relaxing or resizing it with learned potentials"}, "ground_state": {"method": "r²SCAN+rVV10", "program": "dft", "energy_above_hull_meV_per_atom": 0, "band_gap_eV": 1.31, "magnetic_order": "none"}, "notes_on_the_results": {"notes": ["The gap with spin–orbit coupling is HSE06's, less the 0.02 eV that the coupling takes from the gap in r²SCAN on this structure."]}, "run_times": {"this_property": ["HSE06 single point with band energies (20 atoms, 48 k-points, bands at 5 k-points): 2.3 min on 16 vCPUs (Intel Xeon).", "r²SCAN single point, 2 runs (20 atoms): 14 s (32 k-points) and 27 s (108 k-points) on 4 vCPUs (Intel Xeon).", "r²SCAN single point with band energies (20 atoms, 32 k-points, bands at 39 k-points): 17 s on 16 vCPUs (Intel Xeon).", "r²SCAN single point with band energies (20 atoms, 32 k-points, bands at 14 k-points): 28 s on 4 vCPUs (Intel Xeon).", "r²SCAN+SOC single point with band energies (20 atoms, 32 k-points, with a search for the band edges over many further k-points): 9 s on 16 vCPUs (AMD EPYC).", "Together these used 48 vCPU-minutes.", "Of these, the runs added for a study of the band edges with spin–orbit coupling (methods run: r²SCAN, r²SCAN+SOC) used 12 vCPU-minutes.", "A calculation may also rest on runs that weren't added for it."]}}